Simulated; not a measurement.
{"formula": "AuSiF6", "space_group": "P-1", "property": "phonon spectrum", "method": {"name": "harmonic phonons by finite displacements in r²SCAN+rVV10", "program": "The DFT code for the forces and phonopy 4.13 for the interpolation, with our own scripts for the force constants and sums", "known_error": "In our tests of r²SCAN on magnetic insulators, mostly with a U, the highest optical frequency at Γ, without any longitudinal shift, was typically 1% from the measured one and at worst 35% (17 crystals), and the entropy, which lacks the spins' part, up to 22% too low (4)."}, "notes": ["The force constants are from frozen waves at 8 distinct wavevectors, on a superlattice that is at least 9 Å across.", "The LO–TO splitting is from Born charges and ε∞ found by perturbation theory with PBEsol+U, on the crystal as relaxed in PBEsol+U, with a U of 2.5 eV on Au, so the longitudinal modes and the highest frequency are less sure than the rest.", "The optical frequencies at Γ are without the shift of the longitudinal modes.", "The sums over the modes are given whether or not the crystal survives to each temperature, and leave out anharmonicity, thermal expansion and the spins' part.", "An instability between the calculated wavevectors could be missed, as could a weak one to a uniform strain.", "The Debye temperature is that of a Debye spectrum with the same mean frequency, and can lie far from the usual one, which rests on the sound waves.", "The dispersion's lines are in the reciprocal axes of the conventional cell, and run from Γ up to the wave that doubles the primitive cell. A point with * is interpolated, which is least sure for the lowest branches, and can make a real mode imaginary. At ζ = 0 the longitudinal modes have their shift for that direction. On a superlattice under 10 Å across, a low mode with * can be off by half or more, as one was in our test of HfVGe. Here the interpolation may well make the lowest modes too soft.", "Wavevectors q are in the reciprocal axes of the conventional cell.", "The values leave out spin–orbit coupling.", "The remaining notes are on the crystal's structure and ground state.", "Without a U, the gap in r²SCAN+rVV10 of a compound with moments on an open d shell can be several times too narrow.", "With spin–orbit coupling a gap in r²SCAN+rVV10 is usually too narrow, so it needn't be nearer the real one than the gap without.", "r²SCAN+rVV10 can choose the wrong magnetic order, or give one to a crystal that really has none."], "caution": "Some of these results are doubtful; see the notes after them.", "values": {"has_imaginary_modes": null, "highest_frequency_cm-1": 912, "optical_frequencies_at_gamma_cm-1": [82, 108, 150, 157, 183, 223, 241, 280, 356, 365, 407, 409, 431, 443, 485, 512, 521, 608, 614, 690, 849], "highest_longitudinal_frequency_at_gamma_cm-1": 912, "frequencies_at_zone_boundary_cm-1": {"q = (0, 1/2, 0)": [15, 38, 55, 70, 121, 124, 172, 190, 204, 249, 287, 356, 359, 402, 407, 428, 447, 488, 533, 557, 611, 628, 682, 881], "q = (0, 1/2, 1/2)": [45, 68, 88, 91, 109, 112, 159, 193, 231, 252, 259, 351, 365, 419, 438, 443, 477, 481, 495, 518, 605, 686, 708, 872], "q = (1/2, 1/2, 0)": [51, 66, 73, 77, 119, 127, 183, 193, 233, 245, 274, 304, 364, 421, 442, 445, 469, 478, 503, 515, 598, 685, 688, 898], "q = (0, 0, 1/2)": [56, 64, 74, 84, 104, 112, 160, 198, 237, 244, 257, 364, 370, 410, 438, 443, 479, 481, 489, 518, 598, 686, 721, 888], "q = (1/2, 1/2, 1/2)": [62, 72, 79, 98, 116, 152, 171, 174, 194, 252, 274, 346, 361, 404, 420, 451, 487, 505, 516, 552, 615, 633, 678, 865], "q = (1/2, 0, 1/2)": [62, 70, 80, 111, 122, 155, 159, 164, 195, 255, 276, 345, 358, 408, 421, 451, 496, 497, 524, 540, 613, 633, 676, 863], "q = (1/2, 0, 0)": [64, 74, 84, 94, 111, 120, 178, 196, 236, 239, 277, 305, 363, 422, 431, 445, 471, 475, 518, 536, 599, 685, 729, 853]}, "dispersion_cm-1": {"(ζ, 0, 0)": {"ζ = 0": [0, 0, 0, 82, 118, 150, 158, 195, 223, 241, 291, 358, 365, 407, 409, 431, 447, 492, 521, 522, 608, 690, 743, 852], "ζ = 1/8*": [15, 27, 39, 88, 117, 142, 165, 188, 229, 241, 289, 346, 368, 410, 418, 431, 447, 491, 521, 524, 607, 689, 741, 852], "ζ = 1/4*": [35, 50, 66, 101, 112, 130, 168, 186, 234, 240, 285, 326, 366, 415, 431, 436, 448, 489, 520, 528, 604, 687, 736, 852], "ζ = 3/8*": [57, 65, 78, 104, 115, 117, 172, 193, 236, 239, 279, 311, 364, 420, 431, 445, 458, 484, 519, 534, 600, 686, 731, 853], "ζ = 1/2": [64, 74, 84, 94, 111, 120, 178, 196, 236, 239, 277, 305, 363, 422, 431, 445, 471, 475, 518, 536, 599, 685, 729, 853]}, "(0, ζ, 0)": {"ζ = 0": [0, 0, 0, 82, 126, 150, 157, 184, 223, 241, 281, 356, 365, 407, 409, 431, 443, 485, 521, 529, 608, 619, 690, 904], "ζ = 1/8*": [21, 24, 37, 78, 126, 139, 165, 186, 219, 242, 283, 356, 364, 405, 410, 430, 444, 485, 522, 532, 608, 620, 688, 901], "ζ = 1/4*": [31, 39, 60, 69, 123, 131, 171, 190, 211, 245, 286, 356, 362, 403, 410, 428, 445, 486, 526, 540, 609, 623, 685, 894], "ζ = 3/8*": [25, 40, 56, 72, 119, 128, 173, 191, 206, 248, 287, 356, 360, 402, 409, 428, 446, 487, 531, 551, 610, 626, 683, 885], "ζ = 1/2": [15, 38, 55, 70, 121, 124, 172, 190, 204, 249, 287, 356, 359, 402, 407, 428, 447, 488, 533, 557, 611, 628, 682, 881]}, "(0, 0, ζ)": {"ζ = 0": [0, 0, 0, 82, 110, 150, 180, 183, 223, 241, 280, 365, 373, 407, 409, 431, 450, 487, 512, 521, 613, 690, 718, 881], "ζ = 1/8*": [18, 25, 35, 82, 108, 143, 176, 185, 227, 242, 277, 366, 372, 408, 416, 433, 450, 487, 511, 521, 611, 689, 719, 882], "ζ = 1/4*": [36, 45, 64, 84, 101, 130, 168, 189, 232, 243, 269, 365, 372, 409, 430, 440, 448, 486, 506, 520, 606, 688, 720, 884], "ζ = 3/8*": [53, 55, 79, 83, 97, 120, 162, 195, 236, 244, 261, 364, 371, 410, 436, 446, 461, 486, 498, 518, 600, 687, 721, 887], "ζ = 1/2": [56, 64, 74, 84, 104, 112, 160, 198, 237, 244, 257, 364, 370, 410, 438, 443, 479, 481, 489, 518, 598, 686, 721, 888]}}, "density_of_states": {"bin_width_cm-1": 50, "percent_of_modes": [3, 13, 9, 10, 6, 5, 3, 6, 13, 8, 8, 0, 5, 6, 1, 0, 0, 4, 0]}, "mean_frequency_cm-1": 352, "mean_frequency_by_element_cm-1": {"Au": 104, "Si": 547, "F": 361}, "debye_temperature_of_the_mean_frequency_K": 675, "widest_gap_cm-1": 82, "branch_groups": [{"branches": 11, "range_cm-1": [0, 292], "kinetic_energy_percent": {"F": 68, "Au": 26}}, {"branches": 2, "range_cm-1": [304, 374], "kinetic_energy_percent": {"F": 97}}, {"branches": 7, "range_cm-1": [402, 557], "kinetic_energy_percent": {"F": 89, "Si": 10}}, {"branches": 3, "range_cm-1": [598, 767], "kinetic_energy_percent": {"F": 64, "Si": 36}}, {"branches": 1, "range_cm-1": [849, 912], "kinetic_energy_percent": {"Si": 59, "F": 41}}], "zero_point_energy_meV_per_atom": 65.4, "vibrational_free_energy_meV_per_atom": {"50 K": 65, "100 K": 62, "200 K": 51, "298 K": 32, "600 K": -63, "1000 K": -244}, "vibrational_entropy_J_per_K_mol_atoms": {"50 K": 2.7, "100 K": 7.1, "200 K": 15.3, "298 K": 22.1, "600 K": 37.1, "1000 K": 49.2}, "isochoric_heat_capacity_J_per_K_mol_atoms": {"50 K": 4.3, "100 K": 8.7, "200 K": 15.3, "298 K": 19.0, "600 K": 23.1, "1000 K": 24.2}, "isochoric_specific_heat_at_298_K_J_per_g_K": 0.449, "mean_on_site_force_constant_N_per_m": {"Au": 216, "Si": 596, "F": 188}, "rms_displacement_along_one_axis_at_298_K_Å": null, "rms_displacement_along_one_axis_at_0_K_Å": null, "rms_displacement_by_axis_at_298_K_Å": null}, "structure": {"cell": {"a": 4.778, "b": 5.176, "c": 5.079, "alpha": 66.77, "beta": 89.24, "gamma": 59.21}, "sites": [["Au", "1a", 0, 0, 0], ["Si", "1f", 0.5, 0, 0.5], ["F", "2i", 0.1308, 0.1795, 0.2568], ["F", "2i", 0.27, 0.1719, 0.7184], ["F", "2i", 0.4975, 0.3426, 0.3182]], "relaxed_in": "r²SCAN+rVV10", "starting_structure": "a guess, made by putting other elements into a known structure and scaling its cell"}, "ground_state": {"method": "r²SCAN+rVV10", "program": "dft", "energy_above_hull_meV_per_atom": 43, "magnetic_order": "ferromagnetic", "kind_of_order_is_decided_in_this_method": false}, "notes_on_the_results": {"notes": ["No mode is imaginary at the wavevectors that were calculated. Between them the interpolation dips to 15i cm⁻¹ in a few modes, which is probably its own error. Calculated directly at q = (1/6, 1/6, 1/6), where it gave 12i, the lowest mode is 18 cm⁻¹.", "The zone's boundary is listed only where a wave doubles the cell. The softest mode there has 60% of its kinetic energy on Au and 32% on F, and moves the atoms mostly along a.", "The displacements are unsettled and may be far off, and the sums at 50 to 200 K are less sure than the rest, since they rest on the longest waves, which the interpolation makes too soft.", "A mode at Γ or on the zone's boundary is too soft, beside the calculation's noise, to be sure of its frequency or that it's real.", "The forces are those of its calculated ferromagnetic order at 0 K.", "The remaining notes are on the crystal's structure and ground state.", "The crystal's relaxation moved far from the starting structure.", "The magnetic order is undecided, since the lowest states are too close to rank with confidence.", "The gap depends on the order: in r²SCAN+rVV10 and on the same k-points, another state, with opposed spins and no net moment, has a gap that is 0.11 eV wider."]}, "run_times": {"this_property": ["r²SCAN+rVV10 single point, 137 runs (spin-polarised): from 10 s (8 atoms, 288 k-points) to 83 s (48 atoms, 48 k-points) on 16 vCPUs (AMD EPYC), summing to 50 min.", "PBEsol+U single point, 4 runs (8 atoms, spin-polarised): from 7 s (48 k-points, light settings) to 11 s (100 k-points) on 4 vCPUs (AMD EPYC), summing to 35 s.", "PBEsol+U search for the lowest filling of the orbitals, 2 runs (8 atoms, 3×3×3 k-mesh, spin-polarised, light settings): 5 s each on 4 vCPUs (AMD EPYC).", "PBEsol+U relaxation, 2 runs (8 atoms, spin-polarised): 14 s (100 k-points, 11 steps) and 16 s (392 k-points, 2 steps) on 16 vCPUs (AMD EPYC).", "PBEsol+U single point with band energies, 2 runs (8 atoms, 392 k-points, spin-polarised): 13 s (bands at 90 k-points) and 16 s (bands at 304 k-points) on 16 vCPUs (AMD EPYC).", "PBEsol+U DFPT permittivity and Born charges with their ground state (8 atoms, 150 k-points, further k-points of its own for the field's response, spin-polarised): 24 s on 16 vCPUs (AMD EPYC).", "phonopy, phonon spectrum and thermal properties from given force constants (8 atoms): 5 s on 4 vCPUs (AMD EPYC).", "phonopy, phonon density of states from given force constants (8 atoms): 3 s on 4 vCPUs (AMD EPYC).", "phonopy, phonon dispersion from given force constants (8 atoms): 1 s on 4 vCPUs (AMD EPYC).", "Together these used 14 vCPU-hours."]}}